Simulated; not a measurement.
{"title": "Zn (adatom) + In (top layer) → Zn (top layer) + In (adatom), on InN(11-20)", "sort": "incorporation of an adatom", "process": "epitaxy on InN from the vapour, or its doping, pretreatment or contamination", "equation": "Zn (adatom) + In (top layer) → Zn (top layer) + In (adatom)", "surface": "InN(11-20): the unreconstructed a-plane. It is clean.", "series": [{"series": "incorporation of an adatom, as the dopant changes (its sublattice: cation sites; crystal: InN; face: (11-20); cover: none)", "what_changes": "the dopant", "here": "Zn"}, {"series": "incorporation of an adatom, as the crystal changes (dopant: Zn; its sublattice: cation sites; face: (11-20); cover: none)", "what_changes": "the crystal", "here": "InN"}, {"series": "incorporation of an adatom, as the face changes (dopant: Zn; its sublattice: cation sites; crystal: InN; cover: none)", "what_changes": "the face", "here": "(11-20)"}], "method": {"slab": "The slab has 5 atomic layers, and was built at the bulk's r²SCAN+rVV10 lattice constants. Its lowest layer is held, as is the underside's ending of H. The top's reconstruction and cover were chosen, and weren't tested against others. For this record DFT relaxed all but the 32 held atoms of the slab's 97 (In₄₀ZnN₄₀H₁₆), in a periodic cell of 12.25 by 11.41 Å at 90° (1.40 nm²) that is 22.5 Å high.", "dft": "Plane-wave PAW DFT in our DFT code, with a cutoff of 510 eV (around which the plane waves fade out), a 2×2 mesh of k-points shifted from Γ by 0.5 and 0.5 of a step, Gaussian smearing of 0.02 eV and a dipole correction. Structures were converged on r²SCAN+rVV10's own forces, to 0.03 eV/Å unless a doubt says otherwise, by our optimiser, in which a learned potential only chooses the next point. Each energy is then a single point with a search for lower electronic states, magnetic ones included. The values in HSE06-D3(BJ), rev-vdW-DF2, RPBE and ωB97M-V are such single points on r²SCAN+rVV10's structures, and not those methods' own minima or saddles. RPBE has no dispersion term, so can put a state that dispersion binds, as it does a large adsorbed molecule, far too high.", "search": "Where a state's sites or forms were searched, that was done with the potential PET-MAD (PET-MAD-S 1.6, learned from r²SCAN without spin), with D3(BJ) added. DFT relaxed the lowest few, and its lowest is given, passing over any that were seen to have split or swapped atoms. A lower form may exist."}, "known_errors": ["This sort of energy hasn't been checked against measurements.", "On our structures, mostly of non-metals, VASP's single points repeated 133 of r²SCAN+rVV10's barriers to 0.008 eV on average (1% of their mean size), and 159 reaction energies to 0.012 eV (1%). A finer k-mesh moved such values by under 0.01 eV on average (under 1%), and by 0.17 eV at most.", "Energies are electronic ones, extrapolated to no smearing, with no zero-point, thermal or entropy terms and no spin–orbit coupling. They hold for this slab and coverage, and the slab's size wasn't varied for this case."], "values": [{"quantity": "incorporation energy", "definition": "The change in energy as an adatom of Zn and one In atom of the top layer swap roles, which is negative where that is favoured. Each adatom is in the lowest place that was found near the site, other than those in which it enters the lattice, which can be lower. No path between the two was calculated.", "eV": {"r²SCAN+rVV10": -0.43, "HSE06-D3(BJ)": -0.41, "rev-vdW-DF2": -0.46, "RPBE": -0.45}, "agreement": "The slab's 3 methods with dispersion agree on the sign, and span 0.05 eV, or 12% of r²SCAN+rVV10's value. RPBE, without dispersion, has the same sign as r²SCAN+rVV10."}], "states": {"about": "All of these are r²SCAN+rVV10's, unless a key names another method. An atom's number is its place in the cell, and a bonded neighbour is any atom within about 1.3 times the sum of the covalent radii, which at a saddle can be a mere contact. A slab's gap and edges are those of the whole thin slab at its k-points, surface states and underside included, so they aren't the material's own. Those points omit Γ, so they can overstate even the slab's gap, and serve only to compare states. The dipole is the whole cell's, and is positive where its positive end is on top.", "each": [{"state": "Zn as an adatom", "formula": "In₄₀ZnN₄₀H₁₆", "forms_relaxed_by_dft": 3, "bonded_neighbours_Å": {"Zn97": "N12 1.94, In14 2.59, In30 3.02", "In10": "N7 2.06, N24 2.11, N12 2.12"}, "bader_charges_e": {"Zn97": 0.34, "In10": 1.42}, "gap_eV": {"r²SCAN+rVV10": 1.14, "HSE06-D3(BJ)": 1.62}, "band_edges_from_the_vacuum_eV": {"r²SCAN+rVV10": {"highest_filled": -5.04, "lowest_empty": -3.9}, "HSE06-D3(BJ)": {"highest_filled": -5.21, "lowest_empty": -3.59}}, "dipole_e_Å": 0.5, "positions_Å": "N7 5.05 5.07 14.56; In10 6.97 5.78 14.30; N12 7.23 7.87 14.57; In14 11.22 8.67 14.67; N24 8.17 5.05 12.73; In30 8.22 8.60 12.68; Zn97 8.86 8.13 15.60"}, {"state": "Zn in the top layer, and the In atom that it displaced as an adatom nearby", "formula": "In₄₀ZnN₄₀H₁₆", "forms_relaxed_by_dft": 8, "bonded_neighbours_Å": {"In97": "N12 2.12, In14 3.08, In30 3.31", "Zn10": "N7 1.91, N24 1.96, N12 2.00"}, "bader_charges_e": {"In97": 0.65, "Zn10": 1.01}, "gap_eV": {"r²SCAN+rVV10": 1.38, "HSE06-D3(BJ)": 2.04}, "band_edges_from_the_vacuum_eV": {"r²SCAN+rVV10": {"highest_filled": -5.15, "lowest_empty": -3.77}, "HSE06-D3(BJ)": {"highest_filled": -5.49, "lowest_empty": -3.45}}, "dipole_e_Å": 0.6, "positions_Å": "N7 5.16 5.18 14.51; Zn10 6.91 5.81 14.08; N12 7.23 7.75 14.48; In14 11.43 8.73 14.41; N24 8.15 5.07 12.75; In30 8.20 8.59 12.68; In97 8.86 7.82 15.84"}]}, "run_times": ["relaxations with the learned potential PET-MAD and D3(BJ), 2 runs (97 atoms): 64 to 115 s each on 8 vCPUs (Intel Xeon).", "r²SCAN+rVV10 relaxation in our DFT code, with the learned potential PET-MAD choosing the steps, 11 runs (97 atoms): 54 to 357 s each on 16 vCPUs (AMD EPYC, Intel Xeon).", "r²SCAN+rVV10 single point in our DFT code, with a search for lower electronic states, 11 runs (97 atoms): 109 to 356 s each on 16 vCPUs (AMD EPYC, Intel Xeon).", "rev-vdW-DF2 single point in our DFT code, with a search for lower electronic states, 2 runs (97 atoms): 97 to 175 s each on 16 vCPUs (AMD EPYC, Intel Xeon).", "RPBE single point in our DFT code, with a search for lower electronic states, 2 runs (97 atoms): 108 to 122 s each on 16 vCPUs (AMD EPYC).", "HSE06-D3(BJ) single point in our DFT code, with a search for lower electronic states, 2 runs (97 atoms): 1,339 to 1,980 s each on 16 vCPUs (AMD EPYC, Intel Xeon).", "ωB97M-V single point in our DFT code, with a search for lower electronic states (97 atoms): 4,262 s on 16 vCPUs (AMD EPYC)."]}